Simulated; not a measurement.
{"material": "Pnma LaYO₃(100) on P-43m Cu₃TaTe₄(110)", "family": "junctions of semiconductors and insulators", "design": {"substrate": "Cu3TaTe4", "film": "LaYO3", "fit": 1}, "method": "One abrupt interface between two stoichiometric slabs in vacuum, at 0 K, with the film strained to the substrate. Indices are on the axes of each space group's standard setting. Each crystal was relaxed beforehand in r²SCAN+rVV10 in VASP. The learned potential PET-MAD ranked its faces and endings, and with D3 chose the arrangement, and but for magnetic metals and some other magnets set the film's thinning and inner displacements and each slab's far face, which DFT holds as they are. r²SCAN+rVV10 in our DFT code (PAW, 480 eV, dipole correction) relaxed up to 6 Å on each side of the interface, and the same atoms of each slab alone, for up to three pairs of endings. The values are those of the pair with the highest work of separation less the cost of its two cuts, which is the potential's less what the bare slabs gain in DFT. Band edges are those of the unstrained bulk crystals in HSE06, plus any spin–orbit shift from r²SCAN in VASP, lined up by the atoms' potentials in each slab's middle, and followed to the interface along any field there.", "check_against_measurements": {"summary": "The valence offsets were compared with published measurements on 103 pairs, whatever face was measured, and the conduction offsets on 40, many of them derived from measured gaps. They were 0.91 and 0.93 eV off (root mean square). Half of the valence offsets were within 0.38 eV, but 19 missed by over 1 eV, and the worst by 3.9 eV. Sorted afterwards, those with a face that is said to be made neutral by a partly filled plane, or with a warning of a field, did no better than predicting no change, and those with a gap of over 6 eV were about 1.2 eV off. The work and the dipole are unchecked. About a fifth of the library was added after this comparison: most of its magnets, ordered alloys and semimetals, every crystal of over 24 atoms, and those with Pr, Nd or a noble gas.", "properties": {"valence offset": {"bar": "missed, with a mean error in a change of 0.92 eV, against a bar of 0.35 and 1.76 for predicting no change", "least_change_taken_as_resolved": "0.95 eV"}, "conduction offset": {"bar": "missed, with a mean error in a change of 0.70 eV, against a bar of 0.35 and 1.42 for predicting no change", "least_change_taken_as_resolved": "0.95 eV"}}}, "warnings": ["Nothing tests how far the two crystals would react in time, or whether this interface could be grown. Other faces, endings or oxygen contents can give very different values."], "caution": "Some of these results are doubtful; see the notes after them.", "substrate": {"formula": "Cu3TaTe4", "space_group": "P-43m", "lattice_lengths_A": [5.907, 5.907, 5.907], "face": "(110)", "cells_in_the_ending": 1, "outer_planes_before_relaxing": "CuTe, CuTaTe₂ at 2.2 Å (the cut goes through a plane of Cu₂Te₂, and leaves it partly filled, with CuTe)", "on_the_relaxed_bare_face": "each element's outermost atom lies at a depth of 0.0 Å for Te, 0.5 Å for Cu and 2.2 Å for Ta", "hse06_gap_eV": 1.63, "r2scan_rvv10_gap_without_spin_orbit_coupling_eV": 1.26, "spin_orbit_coupling_included": true, "bare_ionisation_energy_eV": 4.85, "bare_electron_affinity_eV": 3.21}, "film": {"formula": "LaYO3", "space_group": "Pnma", "lattice_lengths_A": [6.075, 8.487, 5.868], "face": "(100)", "cells_in_the_ending": 1, "outer_planes_before_relaxing": "O₂, LaO at 0.8 Å, Y₂ at 1.2 Å, LaO at 1.5 Å", "on_the_relaxed_bare_face": "each element's outermost atom lies at a depth of 0.0 Å for O, 0.7 Å for La and 0.9 Å for Y", "note": "The lattice lengths are the unstrained crystal's, and the bare levels the strained film's.", "hse06_gap_eV": 6.36, "r2scan_rvv10_gap_without_spin_orbit_coupling_eV": 4.99, "spin_orbit_coupling_included": true, "bare_ionisation_energy_eV": 6.58, "bare_electron_affinity_eV": 0.22}, "fit": "1 cell of LaYO₃(100) on 1 of Cu₃TaTe₄(110), with [001] along [001], in 49.4 Å² and 108 atoms; the film is strained by +0.7% and −1.6% in the plane and +0.4% along its normal", "values": {"valence_offset_eV": -2.02, "conduction_offset_eV": 2.7, "work_of_separation_J_per_m2": 0.94, "shortest_distance_across_A": 1.87, "interface_dipole_eV": -0.29, "alignment": "straddling (type I), with the lower conduction edge in Cu₃TaTe₄ and the higher valence edge in Cu₃TaTe₄"}, "standard_errors": {}, "definitions": {"valence_offset_eV": "The film's valence edge less the substrate's.", "conduction_offset_eV": "The film's conduction edge less the substrate's.", "work_of_separation_J_per_m2": "The energy to part the interface into two relaxed slabs, with the film still strained.", "shortest_distance_across_A": "The shortest distance between an atom of the substrate and one of the film.", "interface_dipole_eV": "How far joining raises the film's levels against the substrate's, from where a common vacuum level puts them."}, "search": ["the learned potential PET-MAD, with D3's dispersion, relaxed 32 placings, and has a work of separation of 1.03 J/m² for this one", "Cu₃TaTe₄ ends, before relaxing and in one cell of its face, in CuTe, CuTaTe₂ at 2.2 Å (the cut goes through a plane of Cu₂Te₂, and leaves it partly filled, with CuTe)", "LaYO₃ ends, before relaxing and in one cell of its face, in O₂, LaO at 0.8 Å, Y₂ at 1.2 Å, LaO at 1.5 Å"], "other_endings": [], "bonding": "shortest distance across 1.87 Å (O–Cu, the film's atom first); contacts within 1.17 times their covalent radii and 0.7 Å of both atoms' shortest: O–Cu 2.0 per nm² at 1.87 Å, Y–Te 4.1 per nm² at 3.46–3.57 Å, La–Te 2.0 per nm² at 3.55 Å", "structure": {"cell_A": [[5.907, 0.0, 0.0], [0.0, 8.354, 0.0], [0.0, 0.0, 57.6]], "symbols": "Te Cu Cu Ta Te Te Te Cu Cu Te Cu Ta Te Te Te Cu Cu Te Cu Ta Te Te Te Cu Cu Te Cu Ta Te Te Te Cu Cu Te Cu Ta Te Te Te Cu Cu Te Cu Ta Te Te Cu Te O O O La Y Y La O O O O O O La Y Y La O O O O O O La Y Y La O O O O O O La Y Y La O O O O O O La Y Y La O O O O O O La Y Y La O O O", "substrate_atoms": 48, "positions_from_the_learned_potential_A": [[4.51, 0.06, 6.86], [3.14, 2.04, 7.39], [0.01, 8.35, 9.05], [2.96, 8.34, 9.05], [1.38, 2.21, 9.13], [1.46, 6.2, 8.99], [4.48, 4.18, 11.07], [2.92, 6.25, 11.13], [2.98, 2.08, 11.17], [4.49, 8.33, 11.22], [0.0, 4.18, 13.23], [2.95, 4.18, 13.23], [1.42, 6.34, 13.23], [1.42, 2.01, 13.23], [4.48, 0.0, 15.25], [2.95, 2.09, 15.32], [2.95, 6.27, 15.32], [4.48, 4.18, 15.4], [0.0, 0.0, 17.41], [2.95, 0.0, 17.41], [1.42, 2.16, 17.41], [1.42, 6.19, 17.41], [4.48, 4.18, 19.42], [2.95, 6.27, 19.5], [2.95, 2.09, 19.5], [4.48, 0.0, 19.57], [0.0, 4.18, 21.59], [2.95, 4.18, 21.59], [1.42, 6.34, 21.59], [1.42, 2.01, 21.59], [4.48, 0.0, 23.6], [2.95, 2.09, 23.68], [2.95, 6.27, 23.68], [4.48, 4.18, 23.75], [0.0, 0.0, 25.77], [2.95, 0.0, 25.77], [1.42, 2.16, 25.77], [1.42, 6.19, 25.77], [4.5, 4.15, 27.74], [2.98, 6.25, 27.83], [2.92, 2.08, 27.87], [4.48, 0.0, 27.93], [0.04, 4.13, 29.88], [2.98, 4.17, 29.9], [1.42, 6.34, 29.9], [1.52, 2.02, 30.04], [2.51, 5.75, 32.06], [4.55, 4.12, 32.09], [4.85, 2.02, 50.74], [4.85, 5.92, 50.74], [1.81, 3.97, 50.31], [4.14, 8.15, 50.09], [0.96, 5.96, 49.87], [0.96, 1.99, 49.88], [4.01, 3.97, 49.78], [0.49, 8.15, 49.66], [2.82, 1.28, 48.72], [2.82, 6.67, 48.71], [0.05, 2.41, 47.99], [0.05, 5.54, 47.99], [3.29, 3.97, 47.32], [1.26, 8.15, 47.23], [4.05, 6.05, 46.91], [4.06, 1.9, 46.91], [1.05, 3.97, 46.54], [4.83, 8.15, 46.6], [2.28, 1.3, 45.7], [2.27, 6.65, 45.7], [5.23, 2.48, 45.03], [5.23, 5.48, 45.02], [1.92, 3.97, 44.21], [4.0, 8.15, 44.14], [1.13, 6.06, 43.84], [1.13, 1.89, 43.84], [4.17, 3.97, 43.53], [0.34, 8.15, 43.46], [2.94, 1.3, 42.65], [2.94, 6.65, 42.65], [5.89, 2.48, 41.98], [5.9, 5.48, 41.97], [3.3, 3.97, 41.16], [1.22, 8.15, 41.09], [4.08, 6.06, 40.79], [4.09, 1.89, 40.79], [1.04, 3.97, 40.48], [4.87, 8.15, 40.42], [2.28, 1.3, 39.6], [2.27, 6.65, 39.6], [5.23, 2.48, 38.93], [5.23, 5.48, 38.93], [1.88, 3.98, 38.11], [4.0, 8.16, 38.06], [1.11, 6.07, 37.71], [1.11, 1.89, 37.73], [4.18, 3.95, 37.42], [0.35, 8.16, 37.33], [3.02, 1.38, 36.63], [2.98, 6.63, 36.6], [5.79, 2.48, 35.89], [5.83, 5.46, 35.86], [3.32, 3.99, 35.15], [1.08, 8.2, 34.9], [3.99, 6.14, 34.76], [3.94, 1.83, 34.7], [1.16, 3.91, 34.46], [4.77, 8.17, 34.38], [1.91, 1.71, 33.9], [1.98, 6.27, 33.78]], "relaxed_positions_A": [[4.51, 0.06, 6.86], [3.14, 2.04, 7.39], [0.01, 8.35, 9.05], [2.96, 8.34, 9.05], [1.38, 2.21, 9.13], [1.46, 6.2, 8.99], [4.48, 4.18, 11.07], [2.92, 6.25, 11.13], [2.98, 2.08, 11.17], [4.49, 8.33, 11.22], [0.0, 4.18, 13.23], [2.95, 4.18, 13.23], [1.42, 6.34, 13.23], [1.42, 2.01, 13.23], [4.48, 0.0, 15.25], [2.95, 2.09, 15.32], [2.95, 6.27, 15.32], [4.48, 4.18, 15.4], [0.0, 0.0, 17.41], [2.95, 0.0, 17.41], [1.42, 2.16, 17.41], [1.42, 6.19, 17.41], [4.48, 4.18, 19.42], [2.95, 6.27, 19.5], [2.95, 2.09, 19.5], [4.48, 0.0, 19.57], [0.0, 4.18, 21.59], [2.95, 4.18, 21.59], [1.42, 6.34, 21.59], [1.42, 2.01, 21.59], [4.48, 0.0, 23.6], [2.95, 2.09, 23.68], [2.95, 6.27, 23.68], [4.48, 4.18, 23.75], [0.0, 0.0, 25.77], [2.95, 0.0, 25.77], [1.42, 2.16, 25.77], [1.42, 6.19, 25.77], [4.49, 4.16, 27.72], [2.99, 6.25, 27.83], [2.94, 2.08, 27.85], [4.49, 0.0, 27.93], [0.04, 4.14, 29.86], [2.98, 4.17, 29.9], [1.41, 6.34, 29.89], [1.5, 2.02, 30.0], [2.54, 5.8, 32.05], [4.53, 4.12, 32.06], [4.85, 2.02, 50.77], [4.85, 5.93, 50.77], [1.8, 3.97, 50.34], [4.14, 8.15, 50.12], [0.96, 5.96, 49.9], [0.95, 1.99, 49.9], [4.0, 3.97, 49.81], [0.48, 8.15, 49.69], [2.81, 1.29, 48.75], [2.81, 6.67, 48.74], [0.05, 2.41, 48.02], [0.05, 5.54, 48.02], [3.29, 3.98, 47.35], [1.25, 8.15, 47.26], [4.05, 6.05, 46.94], [4.05, 1.9, 46.94], [1.04, 3.98, 46.57], [4.82, 8.15, 46.63], [2.27, 1.3, 45.73], [2.27, 6.65, 45.73], [5.23, 2.48, 45.06], [5.22, 5.48, 45.05], [1.91, 3.98, 44.24], [3.99, 8.15, 44.17], [1.13, 6.06, 43.86], [1.13, 1.89, 43.87], [4.17, 3.98, 43.56], [0.34, 8.15, 43.49], [2.94, 1.3, 42.68], [2.94, 6.65, 42.68], [5.89, 2.48, 42.01], [5.9, 5.48, 42.0], [3.29, 3.98, 41.19], [1.22, 8.15, 41.12], [4.08, 6.06, 40.82], [4.08, 1.89, 40.82], [1.04, 3.98, 40.51], [4.87, 8.15, 40.44], [2.27, 1.3, 39.63], [2.27, 6.65, 39.63], [5.23, 2.48, 38.96], [5.22, 5.48, 38.96], [1.87, 3.98, 38.09], [3.99, 8.17, 38.1], [1.1, 6.07, 37.75], [1.11, 1.88, 37.76], [4.17, 3.96, 37.45], [0.34, 8.16, 37.37], [2.99, 1.38, 36.64], [2.96, 6.63, 36.62], [5.78, 2.47, 35.92], [5.83, 5.49, 35.89], [3.35, 4.0, 35.14], [1.08, 8.2, 34.94], [3.99, 6.16, 34.8], [3.94, 1.82, 34.73], [1.16, 3.92, 34.53], [4.78, 8.17, 34.4], [1.91, 1.73, 33.94], [2.0, 6.3, 33.77]], "largest_force_eV_per_A": 0.011}, "notes_on_the_results": {"warnings": ["Cu₃TaTe₄'s bare levels, and so the dipole, are those of its partly filled plane, and may be far from a real surface's. So may the line-up, where the crystals hardly bond."]}, "run_times": ["structure search with the learned potential PET-MAD and D3 (108 atoms): 274 s on 16 vCPUs (AMD EPYC).", "r²SCAN+rVV10 potentials and edges of a bulk crystal in our DFT code, 2 runs (8 to 20 atoms): 8 s each on 16 vCPUs (AMD EPYC).", "HSE06 band edges of a bulk crystal in our DFT code (8 atoms): 18 s on 16 vCPUs (AMD EPYC).", "HSE06 band edges of a bulk crystal in our DFT code (20 atoms): 29 s on 60 vCPUs (AMD EPYC).", "r²SCAN+rVV10 relaxation of a slab in our DFT code, 3 runs (48 to 108 atoms): 51 to 1,143 s each on 16 vCPUs (Intel Xeon).", "r²SCAN+rVV10 single point of a slab in our DFT code, 3 runs (48 to 108 atoms): 73 to 533 s each on 16 vCPUs (Intel Xeon)."]}